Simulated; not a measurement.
{"series": "Adsorption of ammonia and the primary amines, RNH2, on amorphous HfO₂ with 6.7 OH per nm², beyond DFT", "what_changes": "the group R", "about": "These values are gathered from the members' own records, and the series may have further members that aren't given here. A pair of members is compared in the methods that have both. The methods disagree on it if two put it in opposite orders, each by more than any stated margin, and it's otherwise too close to tell if one is within that margin. Signs are counted likewise. A percentage is null where the mean size is within the margin. Agreement between methods doesn't show that they're right.", "quantities": [{"quantity": "adsorption energy, in eV", "methods_and_checks": ["Plane-wave PAW DFT, with one adsorbate in a periodic slab's cell. A learned potential proposed the poses, r²SCAN+rVV10 relaxed the best, and the other functionals took its lowest structure, which they relaxed again on metals and left as it was elsewhere, so another form may be lower in them. Each value is for the lowest structure found in which the adsorbate stays whole, counted from the clean slab and the free adsorbate, and is negative for binding. A member that reacted in every start, or in effect in its lowest structure, is missing. Reactions weren't searched for and no barrier was calculated, so a member with no remark on a lower product may be only metastable too. Members can also differ in their cell, as each one's coverage shows, and unlike surfaces in their slab's thickness and in how fully they're ended. The methods beyond DFT are single points on r²SCAN+rVV10's structures. The RPA takes the whole slab and PBEsol's orbitals, and rSE adds renormalised single excitations. A CCSD(T)-corrected value is RPA+rSE's on the slab, or failing that r²SCAN+rVV10's, plus CCSD(T)'s difference from it on a capped cluster."], "members": [{"member": "NH3", "note": "0.8 per nm²; N bonded to the surface's Hf at 2.42 Å, reaching below the outermost atoms; in r²SCAN+rVV10 its class is unchecked against measurements; in RPA+rSE its class is unchecked against measurements", "RPA+rSE": -1.06, "RPA": -0.94, "r²SCAN+rVV10": -1.06, "rev-vdW-DF2": -0.93, "RPBE-D3": -0.9, "HSE06-D3": -1.03, "ωB97M-V": -1.07}, {"member": "MeNH2", "note": "0.8 per nm²; N bonded to the surface's Hf at 2.42 Å, reaching below the outermost atoms; in r²SCAN+rVV10 its class is unchecked against measurements; in RPA+rSE its class is unchecked against measurements", "RPA+rSE": -1.27, "RPA": -1.11, "r²SCAN+rVV10": -1.26, "rev-vdW-DF2": -1.1, "RPBE-D3": -1.11, "HSE06-D3": -1.25, "ωB97M-V": -1.29}, {"member": "aniline", "note": "0.8 per nm²; N bonded to the surface's Hf at 2.46 Å, hydrogen-bonded, reaching below the outermost atoms; in r²SCAN+rVV10 its class is unchecked against measurements; in RPA+rSE its class is unchecked against measurements", "RPA+rSE": -1.38, "RPA": -1.16, "r²SCAN+rVV10": -1.37, "rev-vdW-DF2": -1.15, "RPBE-D3": -1.23, "HSE06-D3": -1.51, "ωB97M-V": -1.47}], "agreement": {"margin": 0.05, "all methods": {"on_each_member's_sign": {"agree": 3, "disagree": 0}, "on_each_pair's_order": {"agree": 2, "disagree": 0, "too_close_to_tell": 1}}, "RPA against RPA+rSE": {"on_each_member's_sign": {"agree": 3, "disagree": 0}, "on_each_pair's_order": {"agree": 2, "disagree": 0, "too_close_to_tell": 1}, "mean_difference": 0.167, "mean_absolute_difference_as_percent_of_the_mean_size": 13.5, "mean_absolute_difference_in_changes_between_members_as_percent_of_their_mean_size": 31.2}, "r²SCAN+rVV10 against RPA+rSE": {"on_each_member's_sign": {"agree": 3, "disagree": 0}, "on_each_pair's_order": {"agree": 3, "disagree": 0}, "mean_difference": 0.00667, "mean_absolute_difference_as_percent_of_the_mean_size": 0.5, "mean_absolute_difference_in_changes_between_members_as_percent_of_their_mean_size": 3.1}, "rev-vdW-DF2 against RPA+rSE": {"on_each_member's_sign": {"agree": 3, "disagree": 0}, "on_each_pair's_order": {"agree": 2, "disagree": 0, "too_close_to_tell": 1}, "mean_difference": 0.177, "mean_absolute_difference_as_percent_of_the_mean_size": 14.3, "mean_absolute_difference_in_changes_between_members_as_percent_of_their_mean_size": 31.3}, "RPBE-D3 against RPA+rSE": {"on_each_member's_sign": {"agree": 3, "disagree": 0}, "on_each_pair's_order": {"agree": 3, "disagree": 0}, "mean_difference": 0.157, "mean_absolute_difference_as_percent_of_the_mean_size": 12.7, "mean_absolute_difference_in_changes_between_members_as_percent_of_their_mean_size": 3.1}, "HSE06-D3 against RPA+rSE": {"on_each_member's_sign": {"agree": 3, "disagree": 0}, "on_each_pair's_order": {"agree": 3, "disagree": 0}, "mean_difference": -0.0267, "mean_absolute_difference_as_percent_of_the_mean_size": 4.9, "mean_absolute_difference_in_changes_between_members_as_percent_of_their_mean_size": 50.0}, "ωB97M-V against RPA+rSE": {"on_each_member's_sign": {"agree": 3, "disagree": 0}, "on_each_pair's_order": {"agree": 3, "disagree": 0}, "mean_difference": -0.04, "mean_absolute_difference_as_percent_of_the_mean_size": 3.2, "mean_absolute_difference_in_changes_between_members_as_percent_of_their_mean_size": 25.0}}}]}